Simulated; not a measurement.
{"formula": "YRh2P", "space_group": "Cmcm", "property": "Bader charges", "method": {"name": "r²SCAN, with Bader's analysis of the density", "program": "our DFT code", "known_error": "In our tests on over 100 crystals, our DFT code's and VASP's mean charges of an element differed by 0.01 e in the median, and by about 0.3 e at most, in perchlorates, where our DFT code's match a calculation with all the electrons."}, "notes": ["Sites are numbered by element in the order of the structure's list, and are given only where an element's atoms differ by 0.05 e or more.", "A Bader charge is not an oxidation state: in a salt it's usually smaller, and in an alloy it also counts how the atoms share the space.", "Our own script averages the atoms' charges, and gives any maximum of the density on a bond between two like atoms of a non-metal or metalloid to those atoms.", "Electrons between the atoms, as in an electride, count as an atom's unless the density has a maximum there."], "structure": {"cell": {"a": 3.898, "b": 17.712, "c": 3.938}, "sites": [["Y", "4c", 0, 0.1007, 0.25], ["Rh", "4c", 0, 0.453, 0.25], ["Rh", "4c", 0, 0.7499, 0.25], ["P", "4c", 0, 0.3265, 0.25]], "relaxed_in": "r²SCAN", "starting_structure": "a guess, made by putting other elements into another crystal's structure, and relaxing or resizing it with learned potentials"}, "values": {"mean_charges_e": {"Y": 1.79, "Rh": -0.7, "P": -0.4}, "charges_of_unlike_sites_e": {"Rh1": -1.08, "Rh2": -0.32}, "mean_basin_volumes_Å3": {"Y": 14.5, "Rh": 19.2, "P": 15.1}}, "ground_state": {"method": "r²SCAN", "program": "our DFT code", "energy_above_hull_meV_per_atom": 0, "magnetic_order": "none"}, "run_times": {"this_property": ["Our DFT code, r²SCAN single point with Bader charges (8 atoms, 630 k-points): 32 s on 4 vCPUs (AMD EPYC)."]}}